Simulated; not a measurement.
{"series": "Pairs of Cu on a site of Zn with a defect on a site of O in wurtzite ZnO, at the charge +1", "what_changes": "the partner", "about": "These values are gathered from the members' own records, and the series may have further members that aren't given here. A pair of members is compared in the methods that have both. The methods disagree on it if two put it in opposite orders, each by more than any stated margin, and it's otherwise too close to tell if one is within that margin. Signs are counted likewise. A percentage is null where the mean size is within the margin. Agreement between methods doesn't show that they're right.", "quantities": [{"quantity": "the relaxation volume with the Fermi level tied to the conduction band's edge, in Å³", "methods_and_checks": ["Plane-wave PAW DFT, from supercells' stresses, with each method on its own lattice. Against measurements, and as a share of their mean size, HSE06 missed the volumes of 12 dopants in Si, Ge, GaAs and diamond by 20% on average, the pressure shifts of 16 levels in Si, Ge, GaAs and InP by 19%, and the traceless dipoles of 6 defects in Si and diamond by 26%, with every clear sign right. Most of those levels' shifts are largely the band's own. No other host was checked, and so no oxide or nitride."], "members": [{"member": "F on a site of O", "HSE06": 8.4, "DD-r²SCAN": 7.7, "r²SCAN": 7.4, "HSEsol": 7.6}, {"member": "S on a site of O", "HSE06": 15.0, "DD-r²SCAN": 14.7, "r²SCAN": 13.5}, {"member": "a vacancy of O", "HSE06": 13.9, "DD-r²SCAN": 12.9, "HSEsol": 13.0}], "agreement": {"margin": 0.7, "all methods": {"on_each_member's_sign": {"agree": 3, "disagree": 0}, "on_each_pair's_order": {"agree": 3, "disagree": 0}}, "DD-r²SCAN against HSE06": {"on_each_member's_sign": {"agree": 3, "disagree": 0}, "on_each_pair's_order": {"agree": 3, "disagree": 0}, "mean_difference": -0.667, "mean_absolute_difference_as_percent_of_the_mean_size": 5.4, "mean_absolute_difference_in_changes_between_members_as_percent_of_their_mean_size": 10.6}, "r²SCAN against HSE06": {"on_each_member's_sign": {"agree": 2, "disagree": 0}, "on_each_pair's_order": {"agree": 1, "disagree": 0}, "mean_difference": -1.25, "mean_absolute_difference_as_percent_of_the_mean_size": 10.7, "mean_absolute_difference_in_changes_between_members_as_percent_of_their_mean_size": 7.6}, "HSEsol against HSE06": {"on_each_member's_sign": {"agree": 2, "disagree": 0}, "on_each_pair's_order": {"agree": 1, "disagree": 0}, "mean_difference": -0.85, "mean_absolute_difference_as_percent_of_the_mean_size": 7.6, "mean_absolute_difference_in_changes_between_members_as_percent_of_their_mean_size": 1.8}}}]}